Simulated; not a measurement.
{"material": "Fm-3m LaP(100) on R-3m AgInO₂(01-12)", "family": "junctions of semiconductors and insulators", "design": {"substrate": "AgInO2", "film": "LaP", "fit": 1}, "method": "One abrupt interface between two stoichiometric slabs in vacuum, at 0 K, with the film strained to the substrate. Indices are on the axes of each space group's standard setting. Each crystal was relaxed beforehand in r²SCAN+rVV10 in VASP. The learned potential PET-MAD ranked its faces and endings, and with D3 chose the arrangement, and but for magnetic metals and some other magnets set the film's thinning and inner displacements and each slab's far face, which DFT holds as they are. r²SCAN+rVV10 in our DFT code (PAW, 480 eV, dipole correction) relaxed up to 6 Å on each side of the interface, and the same atoms of each slab alone, for up to three pairs of endings. The values are those of the pair with the highest work of separation less the cost of its two cuts, which is the potential's less what the bare slabs gain in DFT. Band edges are those of the unstrained bulk crystals in HSE06, plus any spin–orbit shift from r²SCAN in VASP, lined up by the atoms' potentials in each slab's middle, and followed to the interface along any field there.", "check_against_measurements": {"summary": "The valence offsets were compared with published measurements on 103 pairs, whatever face was measured, and the conduction offsets on 40, many of them derived from measured gaps. They were 0.91 and 0.93 eV off (root mean square). Half of the valence offsets were within 0.38 eV, but 19 missed by over 1 eV, and the worst by 3.9 eV. Sorted afterwards, those with a face that is said to be made neutral by a partly filled plane, or with a warning of a field, did no better than predicting no change, and those with a gap of over 6 eV were about 1.2 eV off. The work and the dipole are unchecked. About a fifth of the library was added after this comparison: most of its magnets, ordered alloys and semimetals, every crystal of over 24 atoms, and those with Pr, Nd or a noble gas.", "properties": {"valence offset": {"bar": "missed, with a mean error in a change of 0.92 eV, against a bar of 0.35 and 1.76 for predicting no change", "least_change_taken_as_resolved": "0.95 eV"}, "conduction offset": {"bar": "missed, with a mean error in a change of 0.70 eV, against a bar of 0.35 and 1.42 for predicting no change", "least_change_taken_as_resolved": "0.95 eV"}}}, "known_limit": "Our DFT code often warns that a k-mesh, which is shifted off Γ, lacks the crystal's symmetry. For 107 bulk crystals with that warning, the HSE06 gaps were within 0.1 eV of VASP's. Its effect on the slabs is untested.", "warnings": ["Nothing tests how far the two crystals would react in time, or whether this interface could be grown. Other faces, endings or oxygen contents can give very different values."], "caution": "Some of these results are doubtful; see the notes after them.", "substrate": {"formula": "AgInO2", "space_group": "R-3m", "lattice_lengths_A": [3.275, 3.275, 18.912], "face": "(01-12)", "cells_in_the_ending": 1, "outer_planes_before_relaxing": "O, AgIn at 0.6 Å, O at 1.2 Å, O at 2.7 Å", "on_the_relaxed_bare_face": "each element's outermost atom lies at a depth of 0.0 Å for O, 0.6 Å for In and 0.7 Å for Ag", "hse06_gap_eV": 1.62, "r2scan_rvv10_gap_without_spin_orbit_coupling_eV": 0.7, "spin_orbit_coupling_included": true, "bare_ionisation_energy_eV": 6.28, "bare_electron_affinity_eV": 4.66}, "film": {"formula": "LaP", "space_group": "Fm-3m", "lattice_lengths_A": [6.05, 6.05, 6.05], "face": "(100)", "cells_in_the_ending": 1, "outer_planes_before_relaxing": "LaP, LaP at 3.0 Å", "on_the_relaxed_bare_face": "each element's outermost atom lies at a depth of 0.0 Å for P and 0.0 Å for La", "note": "The lattice lengths are the unstrained crystal's, and the bare levels the strained film's.", "hse06_gap_eV": 0.07, "r2scan_rvv10_gap_without_spin_orbit_coupling_eV": 0.05, "spin_orbit_coupling_included": true, "bare_ionisation_energy_eV": 3.75, "bare_electron_affinity_eV": 3.68}, "fit": "5 cells of LaP(100) on 4 of AgInO₂(01-12), with [031] along [4-1-3-1], in 86.2 Å² and 224 atoms; the film is strained by −2.7% and −3.1% in the plane and +0.7% along its normal", "values": {"valence_offset_eV": 1.81, "conduction_offset_eV": 0.27, "work_of_separation_J_per_m2": 1.06, "shortest_distance_across_A": 2.31, "interface_dipole_eV": -0.72, "alignment": "a broken gap (type III), with the lower conduction edge in AgInO₂ and the higher valence edge in LaP"}, "standard_errors": {"valence_offset_eV": 0.2, "conduction_offset_eV": 0.2, "interface_dipole_eV": 0.2}, "definitions": {"valence_offset_eV": "The film's valence edge less the substrate's.", "conduction_offset_eV": "The film's conduction edge less the substrate's.", "work_of_separation_J_per_m2": "The energy to part the interface into two relaxed slabs, with the film still strained.", "shortest_distance_across_A": "The shortest distance between an atom of the substrate and one of the film.", "interface_dipole_eV": "How far joining raises the film's levels against the substrate's, from where a common vacuum level puts them.", "standard_errors": "Rough allowances for tied endings, a field in a slab, charge in r²SCAN's bands or a semimetal's gap on the k-mesh. They aren't statistical, and leave out the method's own error."}, "search": ["the learned potential PET-MAD, with D3's dispersion, relaxed 32 placings, and has a work of separation of 1.09 J/m² for this one", "AgInO₂ ends, before relaxing and in one cell of its face, in O, AgIn at 0.6 Å, O at 1.2 Å, O at 2.7 Å", "LaP ends, before relaxing and in one cell of its face, in LaP, LaP at 3.0 Å"], "other_endings": [], "bonding": "shortest distance across 2.31 Å (La–O, the film's atom first); contacts within 1.17 times their covalent radii and 0.7 Å of both atoms' shortest: La–O 3.5 per nm² at 2.31–2.45 Å, P–Ag 2.3 per nm² at 2.45–2.47 Å, P–In 1.2 per nm² at 2.88 Å, La–Ag 1.2 per nm² at 3.47 Å, La–In 1.2 per nm² at 3.76 Å", "structure": {"cell_A": [[6.551, 6.582, 0.0], [-6.551, 6.582, 0.0], [0.0, 0.0, 60.48]], "symbols": "O Ag In O O Ag In O O Ag In O O Ag In O O Ag In O O Ag In O O Ag In O O Ag In O O Ag In O O Ag In O O Ag In O O Ag In O O Ag In O O Ag In O O Ag In O O Ag In O O Ag In O O Ag In O O Ag In O O Ag In O O Ag In O O Ag In O O Ag In O O Ag In O O Ag In O O Ag In O O Ag In O O Ag In O O Ag In O O Ag In O O Ag In O O Ag In O O Ag In O O Ag In O O Ag In O O Ag In O La P La P La P La P La P La P La P La P La P La P La P La P La P La P La P La P La P La P La P La P La P La P La P La P La P La P La P La P La P La P La P La P La P La P La P La P La P La P La P La P", "substrate_atoms": 144, "positions_from_the_learned_potential_A": [[-3.28, 8.63, 6.97], [-3.27, 6.66, 7.66], [-1.64, 9.75, 7.61], [3.28, 4.59, 8.07], [-1.64, 9.46, 9.74], [-1.64, 7.47, 10.33], [3.28, 4.2, 10.24], [4.91, 5.47, 10.86], [3.28, 3.68, 12.37], [-3.28, 8.27, 12.97], [4.91, 4.98, 12.97], [3.28, 6.29, 13.57], [-1.64, 11.08, 15.09], [-1.64, 9.09, 15.69], [3.28, 5.8, 15.69], [-1.64, 7.1, 16.28], [3.28, 5.31, 17.81], [3.28, 3.32, 18.4], [-1.64, 6.61, 18.4], [-3.28, 7.92, 19.0], [4.91, 6.12, 20.52], [-1.64, 10.72, 21.12], [-3.28, 7.43, 21.12], [-1.64, 8.73, 21.72], [-3.28, 6.94, 23.24], [3.28, 4.95, 23.84], [-1.64, 8.24, 23.84], [-3.28, 9.55, 24.43], [-1.6, 7.7, 25.95], [4.89, 5.74, 26.4], [-3.26, 8.95, 26.51], [-1.62, 10.32, 27.01], [-3.25, 8.61, 28.66], [-3.73, 6.95, 30.05], [-1.66, 10.06, 29.11], [3.25, 4.68, 29.5], [-0.0, 2.05, 6.97], [0.0, 0.08, 7.66], [1.64, 3.17, 7.61], [-0.0, 4.59, 8.07], [1.64, 2.88, 9.74], [-4.91, 7.47, 10.33], [0.0, 4.2, 10.24], [1.64, 5.47, 10.86], [0.0, 3.68, 12.37], [0.0, 1.69, 12.97], [1.64, 4.98, 12.97], [-0.0, 6.29, 13.57], [1.64, 4.49, 15.09], [1.64, 2.51, 15.69], [0.0, 5.8, 15.69], [-4.91, 7.1, 16.28], [0.0, 5.31, 17.81], [-0.0, 3.32, 18.4], [-4.91, 6.61, 18.4], [0.0, 1.33, 19.0], [1.64, 6.12, 20.52], [1.64, 4.14, 21.12], [0.0, 0.85, 21.12], [1.64, 2.15, 21.72], [0.0, 0.36, 23.24], [-0.0, 4.95, 23.84], [1.64, 1.66, 23.84], [0.0, 2.96, 24.43], [-4.93, 7.71, 25.94], [1.7, 5.76, 26.37], [-0.04, 2.47, 26.5], [1.65, 3.76, 26.92], [0.05, 2.01, 28.59], [-0.0, 13.14, 28.87], [1.68, 3.42, 28.98], [0.18, 4.21, 30.16], [-0.0, 8.63, 6.97], [0.0, 6.66, 7.66], [1.64, 9.75, 7.61], [-0.0, 11.18, 8.07], [1.64, 9.46, 9.74], [1.64, 7.47, 10.33], [0.0, 10.78, 10.24], [-4.91, 5.47, 10.86], [-0.0, 10.26, 12.37], [-0.0, 8.27, 12.97], [-4.91, 4.98, 12.97], [-0.0, 12.87, 13.57], [1.64, 11.08, 15.09], [1.64, 9.09, 15.69], [-0.0, 12.38, 15.69], [1.64, 7.1, 16.28], [-0.0, 11.89, 17.81], [-0.0, 9.9, 18.4], [1.64, 6.61, 18.4], [0.0, 7.92, 19.0], [-4.91, 6.12, 20.52], [1.64, 10.72, 21.12], [-0.0, 7.43, 21.12], [1.64, 8.73, 21.72], [-0.0, 6.94, 23.24], [-0.0, 11.53, 23.84], [1.64, 8.24, 23.84], [-0.0, 9.55, 24.43], [1.67, 7.8, 25.98], [-4.95, 5.7, 26.5], [0.02, 9.0, 26.59], [1.59, 10.35, 27.29], [-0.07, 8.62, 28.84], [-0.3, 6.83, 30.16], [1.59, 9.96, 29.46], [-0.1, 11.33, 29.86], [3.27, 8.63, 6.97], [3.28, 6.66, 7.66], [-1.64, 3.17, 7.61], [-3.28, 4.59, 8.07], [-1.64, 2.88, 9.74], [4.92, 7.47, 10.33], [-3.28, 4.2, 10.24], [-1.64, 5.47, 10.86], [-3.28, 3.68, 12.37], [3.28, 8.27, 12.97], [-1.64, 4.98, 12.97], [-3.28, 6.29, 13.57], [-1.64, 4.49, 15.09], [-1.64, 2.51, 15.69], [-3.28, 5.8, 15.69], [4.91, 7.1, 16.28], [-3.28, 5.31, 17.81], [-3.28, 3.32, 18.4], [4.91, 6.61, 18.4], [3.28, 7.92, 19.0], [-1.64, 6.12, 20.52], [-1.64, 4.14, 21.12], [3.28, 7.43, 21.12], [-1.64, 2.15, 21.72], [3.28, 6.94, 23.24], [-3.28, 4.95, 23.84], [-1.64, 1.66, 23.84], [3.28, 9.55, 24.43], [4.86, 7.78, 25.97], [-1.62, 5.7, 26.52], [3.26, 9.14, 26.6], [-1.63, 3.76, 27.28], [3.22, 8.65, 28.78], [3.26, 6.63, 29.03], [-1.59, 3.2, 29.42], [-3.2, 4.57, 29.97], [-0.38, 5.94, 53.46], [-1.7, 8.57, 53.51], [-1.7, 8.56, 50.49], [-0.39, 5.93, 50.52], [-0.39, 5.93, 47.49], [-1.7, 8.56, 47.49], [-1.7, 8.56, 44.45], [-0.39, 5.93, 44.45], [-0.39, 5.93, 41.4], [-1.7, 8.56, 41.4], [-1.7, 8.56, 38.36], [-0.39, 5.93, 38.36], [-0.39, 5.94, 35.38], [-1.71, 8.57, 35.41], [-1.75, 8.6, 32.53], [-0.43, 6.07, 32.5], [3.55, 4.62, 53.46], [2.23, 7.25, 53.51], [2.23, 7.25, 50.49], [3.54, 4.62, 50.52], [3.54, 4.61, 47.49], [2.23, 7.24, 47.49], [2.23, 7.24, 44.45], [3.54, 4.61, 44.45], [3.54, 4.61, 41.4], [2.23, 7.24, 41.4], [2.23, 7.24, 38.36], [3.54, 4.61, 38.36], [3.55, 4.63, 35.39], [2.24, 7.26, 35.32], [2.28, 7.21, 32.34], [3.56, 4.59, 32.54], [-1.69, 1.99, 53.46], [-3.01, 4.62, 53.51], [-3.01, 4.62, 50.49], [-1.7, 1.98, 50.52], [-1.7, 1.98, 47.49], [-3.01, 4.61, 47.49], [-3.01, 4.61, 44.45], [-1.7, 1.98, 44.45], [-1.7, 1.98, 41.4], [-3.01, 4.61, 41.4], [-3.01, 4.61, 38.36], [-1.7, 1.98, 38.36], [-1.68, 1.98, 35.29], [-3.01, 4.61, 35.38], [-3.02, 4.64, 32.27], [-1.7, 1.96, 32.15], [-4.32, 7.25, 53.46], [0.92, 3.3, 53.51], [0.92, 3.3, 50.49], [-4.32, 7.25, 50.52], [-4.32, 7.24, 47.49], [0.92, 3.29, 47.49], [0.92, 3.29, 44.45], [-4.32, 7.24, 44.45], [-4.32, 7.24, 41.4], [0.92, 3.29, 41.4], [0.92, 3.29, 38.36], [-4.32, 7.24, 38.36], [-4.35, 7.24, 35.35], [0.9, 3.31, 35.35], [0.87, 3.39, 32.28], [-4.39, 7.28, 32.38], [0.93, 9.89, 53.46], [-0.39, 12.52, 53.51], [-0.39, 12.51, 50.49], [0.92, 9.88, 50.52], [0.92, 9.87, 47.49], [-0.39, 12.51, 47.49], [-0.39, 12.51, 44.45], [0.92, 9.87, 44.45], [0.92, 9.87, 41.4], [-0.39, 12.51, 41.4], [-0.39, 12.51, 38.36], [0.92, 9.87, 38.36], [0.94, 9.89, 35.32], [-0.39, 12.51, 35.29], [-0.41, 12.4, 32.02], [0.96, 9.77, 32.34]], "relaxed_positions_A": [[-3.28, 8.63, 6.97], [-3.27, 6.66, 7.66], [-1.64, 9.75, 7.61], [3.28, 4.59, 8.07], [-1.64, 9.46, 9.74], [-1.64, 7.47, 10.33], [3.28, 4.2, 10.24], [4.91, 5.47, 10.86], [3.28, 3.68, 12.37], [-3.28, 8.27, 12.97], [4.91, 4.98, 12.97], [3.28, 6.29, 13.57], [-1.64, 11.08, 15.09], [-1.64, 9.09, 15.69], [3.28, 5.8, 15.69], [-1.64, 7.1, 16.28], [3.28, 5.31, 17.81], [3.28, 3.32, 18.4], [-1.64, 6.61, 18.4], [-3.28, 7.92, 19.0], [4.91, 6.12, 20.52], [-1.64, 10.72, 21.12], [-3.28, 7.43, 21.12], [-1.64, 8.73, 21.72], [-3.28, 6.94, 23.24], [3.28, 4.95, 23.84], [-1.64, 8.24, 23.84], [-3.28, 9.55, 24.43], [-1.6, 7.71, 25.95], [4.89, 5.76, 26.41], [-3.26, 8.97, 26.51], [-1.62, 10.35, 27.0], [-3.25, 8.62, 28.65], [-3.75, 6.95, 30.05], [-1.67, 10.08, 29.11], [3.24, 4.69, 29.52], [-0.0, 2.05, 6.97], [0.0, 0.08, 7.66], [1.64, 3.17, 7.61], [0.0, 4.59, 8.07], [1.64, 2.88, 9.74], [-4.91, 7.47, 10.33], [0.0, 4.2, 10.24], [1.64, 5.47, 10.86], [0.0, 3.68, 12.37], [0.0, 1.69, 12.97], [1.64, 4.98, 12.97], [0.0, 6.29, 13.57], [1.64, 4.49, 15.09], [1.64, 2.51, 15.69], [0.0, 5.8, 15.69], [-4.91, 7.1, 16.28], [0.0, 5.31, 17.81], [0.0, 3.32, 18.4], [-4.91, 6.61, 18.4], [0.0, 1.33, 19.0], [1.64, 6.12, 20.52], [1.64, 4.14, 21.12], [0.0, 0.85, 21.12], [1.64, 2.15, 21.72], [0.0, 0.36, 23.24], [0.0, 4.95, 23.84], [1.64, 1.66, 23.84], [0.0, 2.96, 24.43], [-4.93, 7.72, 25.94], [1.69, 5.77, 26.39], [-0.04, 2.49, 26.5], [1.64, 3.78, 26.93], [0.05, 2.0, 28.57], [0.01, 13.14, 28.86], [1.68, 3.42, 29.0], [0.17, 4.2, 30.17], [-0.0, 8.63, 6.97], [0.0, 6.66, 7.66], [1.64, 9.75, 7.61], [0.0, 11.18, 8.07], [1.64, 9.46, 9.74], [1.64, 7.47, 10.33], [0.0, 10.78, 10.24], [-4.91, 5.47, 10.86], [0.0, 10.26, 12.37], [0.0, 8.27, 12.97], [-4.91, 4.98, 12.97], [0.0, 12.87, 13.57], [1.64, 11.08, 15.09], [1.64, 9.09, 15.69], [0.0, 12.38, 15.69], [1.64, 7.1, 16.28], [0.0, 11.89, 17.81], [0.0, 9.9, 18.4], [1.64, 6.61, 18.4], [0.0, 7.92, 19.0], [-4.91, 6.12, 20.52], [1.64, 10.72, 21.12], [0.0, 7.43, 21.12], [1.64, 8.73, 21.72], [0.0, 6.94, 23.24], [0.0, 11.53, 23.84], [1.64, 8.24, 23.84], [0.0, 9.55, 24.43], [1.67, 7.8, 25.98], [-4.94, 5.72, 26.51], [0.02, 9.02, 26.6], [1.59, 10.37, 27.27], [-0.08, 8.63, 28.82], [-0.34, 6.86, 30.16], [1.59, 9.96, 29.47], [-0.1, 11.33, 29.84], [3.27, 8.63, 6.97], [3.28, 6.66, 7.66], [-1.64, 3.17, 7.61], [-3.28, 4.59, 8.07], [-1.64, 2.88, 9.74], [4.92, 7.47, 10.33], [-3.28, 4.2, 10.24], [-1.64, 5.47, 10.86], [-3.28, 3.68, 12.37], [3.28, 8.27, 12.97], [-1.64, 4.98, 12.97], [-3.28, 6.29, 13.57], [-1.64, 4.49, 15.09], [-1.64, 2.51, 15.69], [-3.28, 5.8, 15.69], [4.91, 7.1, 16.28], [-3.28, 5.31, 17.81], [-3.28, 3.32, 18.4], [4.91, 6.61, 18.4], [3.28, 7.92, 19.0], [-1.64, 6.12, 20.52], [-1.64, 4.14, 21.12], [3.28, 7.43, 21.12], [-1.64, 2.15, 21.72], [3.28, 6.94, 23.24], [-3.28, 4.95, 23.84], [-1.64, 1.66, 23.84], [3.28, 9.55, 24.43], [4.86, 7.79, 25.96], [-1.63, 5.72, 26.55], [3.26, 9.15, 26.61], [-1.63, 3.78, 27.27], [3.21, 8.65, 28.75], [3.23, 6.63, 29.02], [-1.6, 3.18, 29.44], [-3.2, 4.57, 29.95], [-0.38, 5.93, 53.52], [-1.69, 8.57, 53.58], [-1.69, 8.56, 50.56], [-0.38, 5.93, 50.59], [-0.38, 5.92, 47.56], [-1.69, 8.55, 47.56], [-1.69, 8.55, 44.52], [-0.38, 5.92, 44.52], [-0.38, 5.92, 41.47], [-1.69, 8.55, 41.47], [-1.69, 8.55, 38.43], [-0.38, 5.92, 38.43], [-0.38, 5.91, 35.41], [-1.69, 8.55, 35.43], [-1.73, 8.58, 32.55], [-0.41, 6.05, 32.5], [3.56, 4.62, 53.52], [2.24, 7.25, 53.58], [2.24, 7.24, 50.56], [3.55, 4.61, 50.59], [3.55, 4.6, 47.56], [2.24, 7.24, 47.56], [2.24, 7.24, 44.52], [3.55, 4.6, 44.52], [3.55, 4.6, 41.47], [2.24, 7.24, 41.47], [2.24, 7.24, 38.43], [3.55, 4.6, 38.43], [3.55, 4.63, 35.42], [2.25, 7.25, 35.33], [2.29, 7.18, 32.31], [3.59, 4.56, 32.53], [-1.69, 1.98, 53.52], [-3.0, 4.62, 53.58], [-3.0, 4.61, 50.56], [-1.69, 1.98, 50.59], [-1.69, 1.97, 47.56], [-3.0, 4.6, 47.56], [-3.0, 4.6, 44.52], [-1.69, 1.97, 44.52], [-1.69, 1.97, 41.47], [-3.0, 4.6, 41.47], [-3.0, 4.6, 38.43], [-1.69, 1.97, 38.43], [-1.68, 1.97, 35.3], [-3.0, 4.59, 35.4], [-3.01, 4.64, 32.26], [-1.69, 1.96, 32.12], [-4.31, 7.25, 53.52], [0.93, 3.3, 53.58], [0.93, 3.3, 50.56], [-4.31, 7.24, 50.59], [-4.31, 7.24, 47.56], [0.93, 3.29, 47.56], [0.93, 3.29, 44.52], [-4.31, 7.24, 44.52], [-4.31, 7.24, 41.47], [0.93, 3.29, 41.47], [0.93, 3.29, 38.43], [-4.31, 7.24, 38.43], [-4.34, 7.22, 35.38], [0.91, 3.29, 35.38], [0.88, 3.37, 32.29], [-4.37, 7.27, 32.4], [0.93, 9.88, 53.52], [-0.38, 12.51, 53.58], [-0.38, 12.51, 50.56], [0.93, 9.88, 50.59], [0.93, 9.87, 47.56], [-0.38, 12.5, 47.56], [-0.38, 12.5, 44.52], [0.93, 9.87, 44.52], [0.93, 9.87, 41.47], [-0.38, 12.5, 41.47], [-0.38, 12.5, 38.43], [0.93, 9.87, 38.43], [0.95, 9.89, 35.35], [-0.37, 12.5, 35.34], [-0.38, 12.4, 32.03], [0.99, 9.75, 32.28]], "largest_force_eV_per_A": 0.058}, "notes_on_the_results": {"warnings": ["r²SCAN all but closes LaP's gap, so its edges are less sure.", "In r²SCAN's narrower gaps the two crystals' bands overlap, so charge that passes between them may make the offsets too small.", "The crystals have begun to react or mix, and the values include that. These atoms have lost at least half of their shortest bonds to their own crystal, and are bonded to the other: 1 Ag of AgInO₂ (from O to P)."]}, "run_times": ["structure search with the learned potential PET-MAD and D3 (224 atoms): 287 s on 16 vCPUs (Intel Xeon).", "r²SCAN+rVV10 potentials and edges of a bulk crystal in our DFT code, 2 runs (2 to 4 atoms): 5 to 7 s each on 16 vCPUs (AMD EPYC, Intel Xeon).", "HSE06 band edges of a bulk crystal in our DFT code, 2 runs (2 to 4 atoms): 6 s each on 16 vCPUs (AMD EPYC).", "r²SCAN+rVV10 relaxation of a slab in our DFT code, 3 runs (80 to 224 atoms): 115 to 935 s each on 16 vCPUs (AMD EPYC, Intel Xeon).", "r²SCAN+rVV10 single point of a slab in our DFT code, 3 runs (80 to 224 atoms): 20 to 373 s each on 16 vCPUs (AMD EPYC)."]}